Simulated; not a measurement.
{"material": "P6/mmm LaCu₂(0001) on P6/mmm Li₃N(10-10)", "family": "metals on semiconductors and insulators", "design": {"substrate": "Li3N", "film": "LaCu2", "fit": 1}, "method": "One abrupt interface between two stoichiometric slabs in vacuum, at 0 K, with the film strained to the substrate. Indices are on the axes of each space group's standard setting. Each crystal was relaxed beforehand in r²SCAN+rVV10 in VASP. The learned potential PET-MAD ranked its faces and endings, and with D3 chose the arrangement, and but for magnetic metals and some other magnets set the film's thinning and inner displacements and each slab's far face, which DFT holds as they are. r²SCAN+rVV10 in our DFT code (PAW, 480 eV, dipole correction) relaxed up to 6 Å on each side of the interface, and the same atoms of each slab alone, for up to three pairs of endings. The values are those of the pair with the highest work of separation less the cost of its two cuts, which is the potential's less what the bare slabs gain in DFT. Band edges are those of the unstrained bulk crystals in HSE06, plus any spin–orbit shift from r²SCAN in VASP, lined up by the atoms' potentials in each slab's middle, and followed to the interface along any field there.", "check_against_measurements": {"summary": "The barriers were compared with published measurements on 249 pairs, whatever face was measured and with a pair's two barriers related by its measured gap, and were 0.45 eV off for electrons and 0.53 for holes (root mean square), with the largest misses on wide gaps. Their differences between two substrates under one metal beat predicting none, though for electrons only narrowly without the gaps of over 5 eV, but those between two metals on one substrate didn't: they were 0.44 eV off against 0.38, though 70% of those measured at 0.2 eV or more had the right sign. The works were compared with those of 62 pairs, mostly from liquid drops on ceramics or glass and then raised by 28% (the median by which the solid metals' calculated surface energies exceed their liquids' measured surface tensions), and were 0.76 J/m² too high on average, most of all on nitrides, SiC and diamond, and their differences were worse than predicting none (1.04 against 0.54 J/m²). The dipole is unchecked. Where two metals' barriers were calculated to differ by 0.65 eV or more, the measured difference was typically a third of that, so a ranking of metals is the calculation's, and may not hold in real contacts. The 25 electron barriers that were calculated at 0.6 eV or less, with 1.5 eV or more for holes, were 0.5 eV too low on average. About a fifth of the library was added after this comparison: most of its magnets, ordered alloys and semimetals, every crystal of over 24 atoms, and those with Pr, Nd or a noble gas. Eleven electron barriers with those metals, seven of them Cr's, were then 0.77 eV off, or 0.43 without Cr on BN, which was 2.2 eV too low. Three more were stopped unfinished.", "properties": {"electron barrier": {"bar": "missed, with an error in a change of substrate of 0.63 eV, against a bar of 0.40 and 1.31 for predicting no change", "least_change_taken_as_resolved": "0.65 eV"}, "hole barrier": {"bar": "missed, with an error in a change of substrate of 0.80 eV, against a bar of 0.40 and 1.71 for predicting no change", "least_change_taken_as_resolved": "0.8 eV"}}, "failed": {"a barrier's change between two metals on one substrate": "an error of 0.44 eV, against a bar of 0.40 and 0.38 for predicting no change", "work of separation": "an error in a change of 1.04 J/m², against a bar of 0.45 and 0.54 for predicting no change"}}, "known_limit": "Against measurements of liquid metals on crystals with a gap, this method's works of separation did worse than predicting no change. They are those of ideal, clean faces, and can be many times the measured ones, above all on diamond, SiC and nitrides.", "warnings": ["Nothing tests how far the two crystals would react in time, or whether this interface could be grown. Other faces, endings or oxygen contents can give very different values."], "caution": "Some of these results are doubtful; see the notes after them.", "substrate": {"formula": "Li3N", "space_group": "P6/mmm", "lattice_lengths_A": [3.611, 3.611, 3.853], "face": "(10-10)", "cells_in_the_ending": 1, "outer_planes_before_relaxing": "Li, LiN at 1.0 Å, Li at 2.1 Å", "on_the_relaxed_bare_face": "each element's outermost atom lies at a depth of 0.0 Å for Li and 1.0 Å for N", "hse06_gap_eV": 2.01, "r2scan_rvv10_gap_without_spin_orbit_coupling_eV": 1.44, "spin_orbit_coupling_included": false, "bare_ionisation_energy_eV": 3.34, "bare_electron_affinity_eV": 1.33}, "film": {"formula": "LaCu2", "space_group": "P6/mmm", "lattice_lengths_A": [4.283, 4.283, 3.848], "face": "(0001)", "cells_in_the_ending": 1, "outer_planes_before_relaxing": "Cu₂, La at 1.9 Å", "on_the_relaxed_bare_face": "each element's outermost atom lies at a depth of 0.0 Å for Cu and 1.7 Å for La", "note": "The lattice lengths are the unstrained crystal's, and the bare levels the strained film's.", "bare_work_function_eV": 4.35}, "fit": "5 cells of LaCu₂(0001) on 6 of Li₃N(10-10), with [1-100] along [0001], in 83.5 Å² and 237 atoms; the film is strained by +3.9% and +1.1% in the plane and −3.6% along its normal", "values": {"electron_barrier_eV": 1.07, "hole_barrier_eV": 0.94, "work_of_separation_J_per_m2": 1.3, "shortest_distance_across_A": 1.91, "interface_dipole_eV": 1.95}, "standard_errors": {}, "definitions": {"electron_barrier_eV": "The substrate's conduction edge less the Fermi level.", "hole_barrier_eV": "The Fermi level less the substrate's valence edge.", "work_of_separation_J_per_m2": "The energy to part the interface into two relaxed slabs, with the film still strained.", "shortest_distance_across_A": "The shortest distance between an atom of the substrate and one of the film.", "interface_dipole_eV": "How far joining raises the film's levels against the substrate's, from where a common vacuum level puts them."}, "search": ["the learned potential PET-MAD, with D3's dispersion, relaxed 32 placings of 2 pairs of endings, and has a work of separation of 1.60 J/m² for this one", "Li₃N ends, before relaxing and in one cell of its face, in Li, LiN at 1.0 Å, Li at 2.1 Å", "LaCu₂ ends, before relaxing and in one cell of its face, in Cu₂, La at 1.9 Å"], "other_endings": ["in the same DFT with LaCu₂ ending in La, Cu₂ at 1.9 Å, which ranks 0.62 J/m² behind: electron barrier −0.03 eV, hole barrier 2.04 eV, dipole +1.43 eV and work of separation 0.67 J/m², with a bare work function of 2.73 eV for LaCu₂ and La–N nearest across (its joined cell's furthest atom, of Li, moved 1.83 Å; less sure, for charge in r²SCAN's own bands, a negative barrier and a rearranged joined cell)"], "bonding": "shortest distance across 1.91 Å (Cu–N, the film's atom first); contacts within 1.17 times their covalent radii and 0.7 Å of both atoms' shortest: Cu–N 3.6 per nm² at 1.91–2.06 Å, Cu–Li 31.1 per nm² at 2.30–2.97 Å, La–Li 2.4 per nm² at 3.05–3.06 Å", "structure": {"cell_A": [[0.0, 7.706, 0.0], [-10.832, -3.853, 0.0], [0.0, 0.0, 48.0]], "symbols": "Li Li N Li Li Li N Li Li Li N Li Li Li N Li Li Li N Li Li Li N Li Li Li N Li Li Li N Li Li Li N Li Li Li N Li Li Li N Li Li Li N Li Li Li N Li Li Li N Li Li Li N Li Li Li N Li Li Li N Li Li Li N Li Li Li N Li Li Li N Li Li Li N Li Li Li N Li Li Li N Li Li Li N Li Li Li N Li Li Li N Li Li Li N Li Li Li N Li Li Li N Li Li Li N Li Li Li N Li Li Li N Li Li Li N Li Li Li N Li Li Li N Li Li Li N Li Li Li N Li Li Li N Li Li Li N Li Li Li N Li Li Li N Li Li Li N Li Li Li N Li Li Li N Li Li Li N Li Li Li N Li Li Li N Li Li Li N Li La Cu Cu La Cu Cu La Cu Cu La Cu Cu La Cu Cu La Cu Cu La Cu Cu La Cu Cu La Cu Cu La Cu Cu La Cu Cu La Cu Cu La Cu Cu La Cu Cu La Cu Cu", "substrate_atoms": 192, "positions_from_the_learned_potential_A": [[-7.22, 1.92, 6.85], [-5.41, -0.0, 7.85], [-5.42, 1.92, 7.9], [-3.61, 1.92, 8.94], [-5.42, 1.93, 9.96], [-7.22, 0.0, 11.0], [-7.22, 1.93, 11.0], [-5.42, 1.93, 12.03], [-7.22, 1.93, 13.07], [-5.42, 0.0, 14.11], [-5.42, 1.93, 14.11], [-3.61, 1.93, 15.16], [-5.42, 1.93, 16.2], [-7.22, 0.0, 17.24], [-7.22, 1.93, 17.24], [-5.42, 1.93, 18.28], [-7.22, 1.93, 19.33], [-5.42, -0.0, 20.37], [-5.42, 1.93, 20.37], [-3.61, 1.93, 21.41], [-5.42, 1.93, 22.45], [-7.22, -0.0, 23.49], [-7.22, 1.93, 23.49], [-5.42, 1.93, 24.54], [-7.22, 1.93, 25.58], [-5.4, -0.0, 26.58], [-5.41, 1.92, 26.65], [-3.61, 1.95, 27.66], [-5.41, 1.9, 28.7], [-7.26, -0.08, 29.91], [-7.15, 1.89, 29.74], [-5.5, 1.64, 30.81], [-7.22, -1.93, 6.85], [-5.41, 3.85, 7.85], [-5.42, 5.78, 7.9], [-3.61, 5.78, 8.94], [-5.42, -1.92, 9.96], [-7.22, 3.85, 11.0], [-7.22, -1.93, 11.0], [-5.42, -1.93, 12.03], [-7.22, -1.93, 13.07], [-5.42, 3.85, 14.11], [-5.42, 5.78, 14.11], [-3.61, 5.78, 15.16], [-5.42, 5.78, 16.2], [-7.22, 3.85, 17.24], [-7.22, -1.93, 17.24], [-5.42, -1.93, 18.28], [-7.22, -1.93, 19.33], [-5.42, 3.85, 20.37], [-5.42, 5.78, 20.37], [-3.61, 5.78, 21.41], [-5.42, 5.78, 22.45], [-7.22, 3.85, 23.49], [-7.22, -1.93, 23.49], [-5.42, -1.93, 24.54], [-7.22, -1.93, 25.58], [-5.45, 3.86, 26.61], [-5.42, -1.92, 26.54], [-3.61, 5.71, 27.58], [-5.4, -1.82, 28.56], [-6.96, 3.83, 29.56], [-7.05, -1.96, 29.57], [-5.23, 5.82, 30.66], [-3.61, 1.92, 6.85], [-1.8, -0.0, 7.85], [-1.81, 1.92, 7.9], [-0.0, 1.92, 8.94], [-1.81, 1.93, 9.96], [-3.61, 0.0, 11.0], [-3.61, 1.93, 11.0], [-1.81, 1.93, 12.03], [-3.61, 1.93, 13.07], [-1.81, 0.0, 14.11], [-1.81, 1.93, 14.11], [-0.0, 1.93, 15.16], [-1.81, 1.93, 16.2], [-3.61, 0.0, 17.24], [-3.61, 1.93, 17.24], [-1.81, 1.93, 18.28], [-3.61, 1.93, 19.33], [-1.81, -0.0, 20.37], [-1.81, 1.93, 20.37], [-0.0, 1.93, 21.41], [-1.81, 1.93, 22.45], [-3.61, 0.0, 23.49], [-3.61, 1.93, 23.49], [-1.81, 1.93, 24.54], [-3.61, 1.93, 25.58], [-1.82, -0.0, 26.58], [-1.82, 1.92, 26.66], [-10.76, -2.06, 27.68], [-1.82, 1.92, 28.72], [-3.62, -0.01, 29.84], [-3.62, 1.95, 29.87], [-1.72, 1.54, 30.83], [-3.61, 5.78, 6.85], [-1.8, 3.85, 7.85], [-1.81, 5.78, 7.9], [-0.0, 5.78, 8.94], [-1.81, 5.78, 9.96], [-3.61, 3.85, 11.0], [-3.61, 5.78, 11.0], [-1.81, 5.78, 12.03], [-3.61, 5.78, 13.07], [-1.81, 3.85, 14.11], [-1.81, 5.78, 14.11], [-0.0, 5.78, 15.16], [-1.81, 5.78, 16.2], [-3.61, 3.85, 17.24], [-3.61, 5.78, 17.24], [-1.81, 5.78, 18.28], [-3.61, 5.78, 19.33], [-1.81, 3.85, 20.37], [-1.81, 5.78, 20.37], [-0.0, 5.78, 21.41], [-1.81, 5.78, 22.45], [-3.61, 3.85, 23.49], [-3.61, 5.78, 23.49], [-1.81, 5.78, 24.54], [-3.61, 5.78, 25.58], [-1.76, 3.86, 26.61], [-1.8, 5.78, 26.54], [-10.76, 1.93, 27.64], [-1.83, 5.89, 28.56], [-3.62, 3.93, 29.8], [-3.61, 5.83, 29.52], [-2.0, 5.81, 30.66], [-10.83, -1.93, 6.85], [-9.02, 3.85, 7.85], [-9.03, -1.93, 7.9], [-7.22, -1.93, 8.94], [-9.03, -1.92, 9.96], [-10.83, -3.85, 11.0], [-0.0, 1.93, 11.0], [-9.03, -1.93, 12.03], [-10.83, -1.93, 13.07], [-9.03, 3.85, 14.11], [-9.03, -1.93, 14.11], [-7.22, -1.93, 15.16], [-9.03, -1.93, 16.2], [-10.83, 3.85, 17.24], [-10.83, -1.93, 17.24], [-9.03, -1.93, 18.28], [-10.83, -1.93, 19.33], [-9.03, 3.85, 20.37], [-9.03, -1.93, 20.37], [-7.22, -1.93, 21.41], [-9.03, -1.93, 22.45], [-10.83, 3.85, 23.49], [-10.83, -1.93, 23.49], [-9.03, -1.93, 24.54], [-10.83, -1.93, 25.58], [-8.99, 3.83, 26.65], [-9.05, -1.96, 26.6], [-7.3, -1.89, 27.64], [-8.99, -1.94, 29.07], [-10.77, 3.75, 29.89], [-0.08, 1.87, 29.75], [-7.8, -2.37, 31.22], [-10.83, 1.92, 6.85], [-9.02, -0.0, 7.85], [-9.03, 1.92, 7.9], [-7.22, 1.92, 8.94], [-9.03, 1.93, 9.96], [-10.83, 0.0, 11.0], [-0.0, 5.78, 11.0], [-9.03, 1.93, 12.03], [-10.83, 1.93, 13.07], [-9.03, 0.0, 14.11], [-9.03, 1.93, 14.11], [-7.22, 1.93, 15.16], [-9.03, 1.93, 16.2], [-10.83, 0.0, 17.24], [-10.83, 1.93, 17.24], [-9.03, 1.93, 18.28], [-10.83, 1.93, 19.33], [-9.03, 0.0, 20.37], [-9.03, 1.93, 20.37], [-7.22, 1.93, 21.41], [-9.03, 1.93, 22.45], [-10.83, -0.0, 23.49], [-10.83, 1.93, 23.49], [-9.03, 1.93, 24.54], [-10.83, 1.93, 25.58], [-9.07, -0.03, 26.64], [-9.01, 1.9, 26.6], [-7.31, 1.82, 27.68], [-9.07, 1.89, 29.07], [-0.28, 3.81, 29.58], [-0.17, 5.72, 29.57], [-10.26, 1.47, 31.22], [-7.93, -2.6, 41.15], [-7.93, -0.03, 39.58], [-10.09, -1.32, 39.58], [-7.94, -2.61, 37.7], [-7.89, -0.04, 35.92], [-10.1, -1.32, 36.05], [-8.09, -2.7, 34.19], [-8.16, -0.13, 32.39], [-10.23, -1.55, 31.49], [-1.43, 1.25, 41.15], [-1.43, 3.82, 39.58], [-3.59, 2.53, 39.58], [-1.44, 1.25, 37.7], [-1.44, 3.85, 35.96], [-3.6, 2.53, 35.92], [-1.33, 1.49, 34.05], [-1.34, 3.85, 32.28], [-3.59, 2.46, 31.85], [-10.1, 1.25, 41.15], [-10.1, 3.82, 39.58], [-1.43, 6.38, 39.58], [-10.1, 1.25, 37.7], [-10.15, 3.81, 35.94], [-1.46, 6.39, 35.62], [-9.97, 1.16, 34.2], [-9.89, 3.72, 32.37], [-1.3, 6.53, 32.93], [-5.76, 1.25, 41.15], [-5.76, 3.82, 39.58], [-7.93, 2.53, 39.58], [-5.77, 1.25, 37.7], [-5.77, 3.85, 35.95], [-7.94, 2.53, 36.04], [-5.88, 1.5, 34.04], [-5.89, 3.88, 32.3], [-7.83, 2.32, 31.48], [-3.6, 5.1, 41.15], [-3.6, -0.03, 39.58], [-5.76, -1.32, 39.58], [-3.61, 5.1, 37.7], [-3.61, -0.01, 35.53], [-5.75, -1.32, 35.62], [-3.6, 4.86, 33.92], [-3.6, -0.05, 32.72], [-5.91, -1.18, 32.95]], "relaxed_positions_A": [[-7.22, 1.92, 6.85], [-5.41, -0.0, 7.85], [-5.42, 1.92, 7.9], [-3.61, 1.92, 8.94], [-5.42, 1.93, 9.96], [-7.22, 0.0, 11.0], [-7.22, 1.93, 11.0], [-5.42, 1.93, 12.03], [-7.22, 1.93, 13.07], [-5.42, 0.0, 14.11], [-5.42, 1.93, 14.11], [-3.61, 1.93, 15.16], [-5.42, 1.93, 16.2], [-7.22, 0.0, 17.24], [-7.22, 1.93, 17.24], [-5.42, 1.93, 18.28], [-7.22, 1.93, 19.33], [-5.42, 0.0, 20.37], [-5.42, 1.93, 20.37], [-3.61, 1.93, 21.41], [-5.42, 1.93, 22.45], [-7.22, 0.0, 23.49], [-7.22, 1.93, 23.49], [-5.42, 1.93, 24.54], [-7.22, 1.93, 25.58], [-5.41, -0.0, 26.6], [-5.41, 1.93, 26.66], [-3.61, 1.96, 27.65], [-5.4, 1.91, 28.7], [-7.27, -0.07, 29.94], [-7.14, 1.89, 29.76], [-5.48, 1.65, 30.82], [-7.22, -1.93, 6.85], [-5.41, 3.85, 7.85], [-5.42, 5.78, 7.9], [-3.61, 5.78, 8.94], [-5.42, -1.92, 9.96], [-7.22, 3.85, 11.0], [-7.22, -1.93, 11.0], [-5.42, -1.93, 12.03], [-7.22, -1.93, 13.07], [-5.42, 3.85, 14.11], [-5.42, 5.78, 14.11], [-3.61, 5.78, 15.16], [-5.42, 5.78, 16.2], [-7.22, 3.85, 17.24], [-7.22, -1.93, 17.24], [-5.42, -1.93, 18.28], [-7.22, -1.93, 19.33], [-5.42, 3.85, 20.37], [-5.42, 5.78, 20.37], [-3.61, 5.78, 21.41], [-5.42, 5.78, 22.45], [-7.22, 3.85, 23.49], [-7.22, -1.93, 23.49], [-5.42, -1.93, 24.54], [-7.22, -1.93, 25.58], [-5.45, 3.86, 26.62], [-5.42, -1.92, 26.55], [-3.61, 5.72, 27.59], [-5.4, -1.82, 28.58], [-6.96, 3.83, 29.58], [-7.06, -1.97, 29.6], [-5.24, 5.83, 30.71], [-3.61, 1.92, 6.85], [-1.8, -0.0, 7.85], [-1.81, 1.92, 7.9], [-0.0, 1.92, 8.94], [-1.81, 1.93, 9.96], [-3.61, 0.0, 11.0], [-3.61, 1.93, 11.0], [-1.81, 1.93, 12.03], [-3.61, 1.93, 13.07], [-1.81, 0.0, 14.11], [-1.81, 1.93, 14.11], [0.0, 1.93, 15.16], [-1.81, 1.93, 16.2], [-3.61, 0.0, 17.24], [-3.61, 1.93, 17.24], [-1.81, 1.93, 18.28], [-3.61, 1.93, 19.33], [-1.81, 0.0, 20.37], [-1.81, 1.93, 20.37], [0.0, 1.93, 21.41], [-1.81, 1.93, 22.45], [-3.61, 0.0, 23.49], [-3.61, 1.93, 23.49], [-1.81, 1.93, 24.54], [-3.61, 1.93, 25.58], [-1.82, -0.0, 26.6], [-1.81, 1.93, 26.67], [-10.75, -2.04, 27.69], [-1.82, 1.92, 28.71], [-3.62, -0.0, 29.87], [-3.61, 1.95, 29.89], [-1.74, 1.6, 30.83], [-3.61, 5.78, 6.85], [-1.8, 3.85, 7.85], [-1.81, 5.78, 7.9], [-0.0, 5.78, 8.94], [-1.81, 5.78, 9.96], [-3.61, 3.85, 11.0], [-3.61, 5.78, 11.0], [-1.81, 5.78, 12.03], [-3.61, 5.78, 13.07], [-1.81, 3.85, 14.11], [-1.81, 5.78, 14.11], [0.0, 5.78, 15.16], [-1.81, 5.78, 16.2], [-3.61, 3.85, 17.24], [-3.61, 5.78, 17.24], [-1.81, 5.78, 18.28], [-3.61, 5.78, 19.33], [-1.81, 3.85, 20.37], [-1.81, 5.78, 20.37], [0.0, 5.78, 21.41], [-1.81, 5.78, 22.45], [-3.61, 3.85, 23.49], [-3.61, 5.78, 23.49], [-1.81, 5.78, 24.54], [-3.61, 5.78, 25.58], [-1.77, 3.86, 26.62], [-1.8, 5.78, 26.55], [-10.76, 1.94, 27.64], [-1.82, 5.89, 28.58], [-3.61, 3.93, 29.82], [-3.61, 5.83, 29.55], [-1.99, 5.82, 30.71], [-10.83, -1.93, 6.85], [-9.02, 3.85, 7.85], [-9.03, -1.93, 7.9], [-7.22, -1.93, 8.94], [-9.03, -1.92, 9.96], [-10.83, -3.85, 11.0], [-0.0, 1.93, 11.0], [-9.03, -1.93, 12.03], [-10.83, -1.93, 13.07], [-9.03, 3.85, 14.11], [-9.03, -1.93, 14.11], [-7.22, -1.93, 15.16], [-9.03, -1.93, 16.2], [-10.83, 3.85, 17.24], [-10.83, -1.93, 17.24], [-9.03, -1.93, 18.28], [-10.83, -1.93, 19.33], [-9.03, 3.85, 20.37], [-9.03, -1.93, 20.37], [-7.22, -1.93, 21.41], [-9.03, -1.93, 22.45], [-10.83, 3.85, 23.49], [-10.83, -1.93, 23.49], [-9.03, -1.93, 24.54], [-10.83, -1.93, 25.58], [-8.99, 3.83, 26.66], [-9.05, -1.95, 26.62], [-7.3, -1.91, 27.64], [-8.99, -1.93, 29.09], [-10.77, 3.77, 29.93], [-0.08, 1.89, 29.77], [-7.8, -2.36, 31.26], [-10.83, 1.92, 6.85], [-9.02, -0.0, 7.85], [-9.03, 1.92, 7.9], [-7.22, 1.92, 8.94], [-9.03, 1.93, 9.96], [-10.83, 0.0, 11.0], [-0.0, 5.78, 11.0], [-9.03, 1.93, 12.03], [-10.83, 1.93, 13.07], [-9.03, 0.0, 14.11], [-9.03, 1.93, 14.11], [-7.22, 1.93, 15.16], [-9.03, 1.93, 16.2], [-10.83, 0.0, 17.24], [-10.83, 1.93, 17.24], [-9.03, 1.93, 18.28], [-10.83, 1.93, 19.33], [-9.03, 0.0, 20.37], [-9.03, 1.93, 20.37], [-7.22, 1.93, 21.41], [-9.03, 1.93, 22.45], [-10.83, 0.0, 23.49], [-10.83, 1.93, 23.49], [-9.03, 1.93, 24.54], [-10.83, 1.93, 25.58], [-9.06, -0.02, 26.66], [-9.01, 1.91, 26.62], [-7.31, 1.82, 27.69], [-9.06, 1.91, 29.09], [-0.27, 3.83, 29.58], [-0.16, 5.73, 29.6], [-10.25, 1.48, 31.26], [-7.93, -2.62, 41.31], [-7.93, -0.04, 39.74], [-10.1, -1.34, 39.74], [-7.94, -2.62, 37.86], [-7.89, -0.07, 36.03], [-10.11, -1.33, 36.15], [-8.12, -2.69, 34.28], [-8.15, -0.13, 32.47], [-10.25, -1.57, 31.51], [-1.43, 1.24, 41.31], [-1.43, 3.81, 39.74], [-3.6, 2.52, 39.74], [-1.44, 1.23, 37.86], [-1.44, 3.84, 36.06], [-3.61, 2.51, 36.03], [-1.34, 1.46, 34.13], [-1.31, 3.84, 32.35], [-3.61, 2.46, 31.89], [-10.1, 1.24, 41.31], [-10.1, 3.81, 39.74], [-1.43, 6.37, 39.74], [-10.11, 1.23, 37.86], [-10.16, 3.79, 36.05], [-1.47, 6.38, 35.75], [-9.96, 1.17, 34.29], [-9.9, 3.69, 32.46], [-1.29, 6.48, 33.06], [-5.77, 1.24, 41.31], [-5.77, 3.81, 39.74], [-7.93, 2.52, 39.74], [-5.77, 1.23, 37.86], [-5.78, 3.85, 36.04], [-7.95, 2.53, 36.15], [-5.86, 1.47, 34.12], [-5.91, 3.85, 32.36], [-7.81, 2.29, 31.51], [-3.6, 5.09, 41.31], [-3.6, -0.04, 39.74], [-5.76, -1.34, 39.74], [-3.61, 5.09, 37.86], [-3.61, -0.04, 35.69], [-5.76, -1.32, 35.74], [-3.61, 4.86, 33.99], [-3.61, -0.08, 32.8], [-5.94, -1.23, 33.08]], "largest_force_eV_per_A": 0.044}, "notes_on_the_results": {"warnings": ["The joined cell has rearranged, moving an atom of Li in Li₃N by 1.4 Å, and another search could end elsewhere."]}, "run_times": ["structure search with the learned potential PET-MAD and D3 (237 atoms): 734 s on 16 vCPUs (AMD EPYC).", "r²SCAN+rVV10 potentials and edges of a bulk crystal in our DFT code (4 atoms): 4 s on 16 vCPUs (AMD EPYC).", "HSE06 band edges of a bulk crystal in our DFT code (4 atoms): 6 s on 16 vCPUs (AMD EPYC).", "r²SCAN+rVV10 relaxation of a slab in our DFT code, 3 runs (45 to 237 atoms): 78 to 1,378 s each on 16 vCPUs (AMD EPYC, Intel Xeon).", "r²SCAN+rVV10 single point of a slab in our DFT code (237 atoms): 1,576 s on 60 vCPUs (Intel Xeon).", "r²SCAN+rVV10 relaxation of a slab in our DFT code, 2 runs (192 to 237 atoms): 79 to 635 s each on 16 vCPUs (AMD EPYC).", "r²SCAN+rVV10 single point of a slab in our DFT code (192 atoms): 324 s on 16 vCPUs (Intel Xeon).", "r²SCAN+rVV10 single point of a slab in our DFT code, 2 runs (45 atoms): 310 to 429 s each on 16 vCPUs (AMD EPYC, Intel Xeon).", "r²SCAN+rVV10 single point of a slab in our DFT code (237 atoms): 459 s on 60 vCPUs (Intel Xeon)."]}